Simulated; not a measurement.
{"formula": "Ra2CaReO6", "space_group": "Fm-3m", "property": "Bader charges", "method": {"name": "r²SCAN, with Bader's analysis of the density", "program": "our DFT code", "known_error": "In our tests on over 100 crystals, our DFT code's and VASP's mean charges of an element differed by 0.01 e in the median, and by about 0.3 e at most, in perchlorates, where our DFT code's match a calculation with all the electrons."}, "notes": ["A Bader charge is not an oxidation state: in a salt it's usually smaller, and in an alloy it also counts how the atoms share the space.", "Our own script averages the atoms' charges, and gives any maximum of the density on a bond between two like atoms of a non-metal or metalloid to those atoms.", "Electrons between the atoms, as in an electride, count as an atom's unless the density has a maximum there.", "The values leave out spin–orbit coupling.", "The remaining notes are on the crystal's structure and ground state.", "Nearly all the compounds of Ra from which the hull is built are copies of like elements' compounds, so a missing competing phase is likelier than usual.", "Without a U, r²SCAN can turn an insulating oxide or halide with moments into a metal.", "The magnetic orders were compared without spin–orbit coupling, which is strong on Re, and can change which is lowest.", "r²SCAN can give a metal moments that are too large, or that the real one lacks, and can choose the wrong order."], "caution": "The crystal's structure or ground state is in some doubt; see the notes after the results.", "values": {"mean_charges_e": {"Ra": 1.63, "Ca": 1.57, "Re": 2.82, "O": -1.27}, "mean_basin_volumes_Å3": {"Ra": 25.4, "Ca": 11.0, "Re": 9.2, "O": 13.5}}, "structure": {"cell": {"a": 8.472}, "sites": [["Ra", "8c", 0.25, 0.25, 0.25], ["Ca", "4a", 0, 0, 0], ["Re", "4b", 0.5, 0.5, 0.5], ["O", "24e", 0.2728, 0, 0]], "relaxed_in": "r²SCAN", "starting_structure": "a guess, made by putting other elements into another crystal's structure, with its cell estimated from like compounds, by learned potentials and a fit to DFT's volumes"}, "ground_state": {"method": "r²SCAN", "program": "our DFT code", "energy_above_hull_meV_per_atom": 0, "magnetic_order": "ferromagnetic"}, "notes_on_the_results": {"notes": ["The remaining notes are on the crystal's structure and ground state.", "The Re ions lie on a symmetry axis and, by a rough count from the net moment, may have their d level partly filled. Uniform strains that split it led to no clearly lower state, but no run started from a Jahn–Teller distortion that alternates from ion to ion. So r²SCAN could have missed a gap that needs such a distortion, or an order of the orbitals or charges."]}, "run_times": {"this_property": ["Our DFT code, r²SCAN single point with Bader charges (10 atoms, 864 k-points, spin-polarised): 77 s on 4 vCPUs (Intel Xeon)."]}}